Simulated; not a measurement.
{"material": "Fd-3m YPt₂(110) on Fm-3m Ar(110)", "family": "metals on semiconductors and insulators", "design": {"substrate": "Ar", "film": "YPt2", "fit": 1}, "method": "One abrupt interface between two stoichiometric slabs in vacuum, at 0 K, with the film strained to the substrate. Indices are on the axes of each space group's standard setting. Each crystal was relaxed beforehand in r²SCAN+rVV10 in VASP. The learned potential PET-MAD ranked its faces and endings, and with D3 chose the arrangement, and but for magnetic metals and some other magnets set the film's thinning and inner displacements and each slab's far face, which DFT holds as they are. r²SCAN+rVV10 in our DFT code (PAW, 480 eV, dipole correction) relaxed up to 6 Å on each side of the interface, and the same atoms of each slab alone, for up to three pairs of endings. The values are those of the pair with the highest work of separation less the cost of its two cuts, which is the potential's less what the bare slabs gain in DFT. Band edges are those of the unstrained bulk crystals in HSE06, plus any spin–orbit shift from r²SCAN in VASP, lined up by the atoms' potentials in each slab's middle, and followed to the interface along any field there.", "check_against_measurements": {"summary": "The barriers were compared with published measurements on 249 pairs, whatever face was measured and with a pair's two barriers related by its measured gap, and were 0.45 eV off for electrons and 0.53 for holes (root mean square), with the largest misses on wide gaps. Their differences between two substrates under one metal beat predicting none, though for electrons only narrowly without the gaps of over 5 eV, but those between two metals on one substrate didn't: they were 0.44 eV off against 0.38, though 70% of those measured at 0.2 eV or more had the right sign. The works were compared with those of 62 pairs, mostly from liquid drops on ceramics or glass and then raised by 28% (the median by which the solid metals' calculated surface energies exceed their liquids' measured surface tensions), and were 0.76 J/m² too high on average, most of all on nitrides, SiC and diamond, and their differences were worse than predicting none (1.04 against 0.54 J/m²). The dipole is unchecked. Where two metals' barriers were calculated to differ by 0.65 eV or more, the measured difference was typically a third of that, so a ranking of metals is the calculation's, and may not hold in real contacts. The 25 electron barriers that were calculated at 0.6 eV or less, with 1.5 eV or more for holes, were 0.5 eV too low on average. About a fifth of the library was added after this comparison: most of its magnets, ordered alloys and semimetals, every crystal of over 24 atoms, and those with Pr, Nd or a noble gas. Eleven electron barriers with those metals, seven of them Cr's, were then 0.77 eV off, or 0.43 without Cr on BN, which was 2.2 eV too low. Three more were stopped unfinished.", "properties": {"electron barrier": {"bar": "missed, with an error in a change of substrate of 0.63 eV, against a bar of 0.40 and 1.31 for predicting no change", "least_change_taken_as_resolved": "0.65 eV"}, "hole barrier": {"bar": "missed, with an error in a change of substrate of 0.80 eV, against a bar of 0.40 and 1.71 for predicting no change", "least_change_taken_as_resolved": "0.8 eV"}}, "failed": {"a barrier's change between two metals on one substrate": "an error of 0.44 eV, against a bar of 0.40 and 0.38 for predicting no change", "work of separation": "an error in a change of 1.04 J/m², against a bar of 0.45 and 0.54 for predicting no change"}}, "known_limit": "Against measurements of liquid metals on crystals with a gap, this method's works of separation did worse than predicting no change. They are those of ideal, clean faces, and can be many times the measured ones, above all on diamond, SiC and nitrides. Our DFT code often warns that a k-mesh, which is shifted off Γ, lacks the crystal's symmetry. For 107 bulk crystals with that warning, the HSE06 gaps were within 0.1 eV of VASP's. Its effect on the slabs is untested.", "warnings": ["Nothing tests how far the two crystals would react in time, or whether this interface could be grown. Other faces, endings or oxygen contents can give very different values."], "substrate": {"formula": "Ar", "space_group": "Fm-3m", "lattice_lengths_A": [5.176, 5.176, 5.176], "face": "(110)", "cells_in_the_ending": 1, "outer_planes_before_relaxing": "Ar, Ar at 1.8 Å", "hse06_gap_eV": 10.41, "r2scan_rvv10_gap_without_spin_orbit_coupling_eV": 9.53, "spin_orbit_coupling_included": false, "bare_ionisation_energy_eV": 10.9, "bare_electron_affinity_eV": 0.49}, "film": {"formula": "YPt2", "space_group": "Fd-3m", "lattice_lengths_A": [7.633, 7.633, 7.633], "face": "(110)", "cells_in_the_ending": 1, "outer_planes_before_relaxing": "Pt, Y₂Pt₂ at 1.3 Å, Pt₂ at 2.7 Å (the cut goes through a plane of Pt₂, and leaves it partly filled, with Pt)", "on_the_relaxed_bare_face": "each element's outermost atom lies at a depth of 0.0 Å for Pt and 0.9 Å for Y", "note": "The lattice lengths are the unstrained crystal's, and the bare levels the strained film's.", "bare_work_function_eV": 4.09}, "fit": "1 cell of YPt₂(110) on 2 of Ar(110), with [1-10] along [001], in 37.9 Å² and 50 atoms; the film is strained by −4.1% and −4.1% in the plane and +4.2% along its normal", "values": {"electron_barrier_eV": 3.21, "hole_barrier_eV": 7.21, "work_of_separation_J_per_m2": 0.15, "shortest_distance_across_A": 3.73, "interface_dipole_eV": 0.39}, "standard_errors": {}, "definitions": {"electron_barrier_eV": "The substrate's conduction edge less the Fermi level.", "hole_barrier_eV": "The Fermi level less the substrate's valence edge.", "work_of_separation_J_per_m2": "The energy to part the interface into two relaxed slabs, with the film still strained.", "shortest_distance_across_A": "The shortest distance between an atom of the substrate and one of the film.", "interface_dipole_eV": "How far joining raises the film's levels against the substrate's, from where a common vacuum level puts them."}, "search": ["the learned potential PET-MAD, with D3's dispersion, relaxed 30 placings of 3 pairs of endings, and has a work of separation of 0.12 J/m² for this one", "YPt₂ ends, before relaxing and in one cell of its face, in Pt, Y₂Pt₂ at 1.3 Å, Pt₂ at 2.7 Å (the cut goes through a plane of Pt₂, and leaves it partly filled, with Pt)"], "other_endings": ["in the same DFT with YPt₂ ending in Y₂Pt₂, Pt₂ at 1.3 Å, Y₂Pt₂ at 2.7 Å, which ranks 0.09 J/m² behind: electron barrier 1.88 eV, hole barrier 8.54 eV, dipole +0.69 eV and work of separation 0.16 J/m², with a bare work function of 3.05 eV for YPt₂ and Y–Ar nearest across (its joined cell's furthest atom, of Pt, moved 0.48 Å)", "in the same DFT with YPt₂ ending in Pt₂, Y₂Pt₂ at 1.3 Å, Pt₂ at 2.7 Å, which ranks 0.11 J/m² behind: electron barrier 3.85 eV, hole barrier 6.56 eV, dipole +0.32 eV and work of separation 0.16 J/m², with a bare work function of 4.65 eV for YPt₂ and Pt–Ar nearest across (its joined cell's furthest atom, of Pt, moved 0.44 Å)"], "bonding": "shortest distance across 3.73 Å (Pt–Ar, the film's atom first); contacts within 1.17 times their covalent radii and 0.7 Å of both atoms' shortest: none", "structure": {"cell_A": [[0.0, 5.176, 0.0], [-7.321, 0.0, 0.0], [0.0, 0.0, 48.0]], "symbols": "Ar Ar Ar Ar Ar Ar Ar Ar Ar Ar Ar Ar Ar Ar Ar Ar Ar Ar Ar Ar Pt Y Y Pt Pt Pt Pt Y Y Pt Pt Pt Pt Y Y Pt Pt Pt Pt Y Y Pt Pt Pt Pt Y Y Pt Pt Pt", "substrate_atoms": 20, "positions_from_the_learned_potential_A": [[-1.85, 2.59, 7.42], [-3.67, 5.17, 9.34], [-1.84, 2.58, 11.26], [-3.66, 0.0, 13.25], [-1.83, 2.59, 15.08], [-3.66, 0.0, 16.91], [-1.83, 2.59, 18.74], [-3.93, 5.14, 20.82], [-2.46, 2.56, 22.88], [-4.27, 5.15, 24.62], [-5.51, 2.59, 7.42], [-0.01, 5.17, 9.34], [-5.5, 2.58, 11.26], [0.0, 0.0, 13.25], [-5.49, 2.59, 15.08], [0.0, 0.0, 16.91], [-5.49, 2.59, 18.74], [-0.24, 5.16, 20.67], [-6.05, 2.57, 22.79], [-0.66, 5.17, 24.36], [-7.31, 2.56, 40.58], [-4.7, 2.56, 39.74], [-6.9, 5.15, 39.61], [-2.17, 1.26, 39.24], [-2.17, 3.87, 39.23], [-4.31, 5.15, 38.46], [-0.31, 2.56, 37.9], [-1.13, 5.14, 36.6], [-3.11, 2.55, 36.7], [-5.72, 3.85, 36.63], [-5.74, 1.25, 36.61], [-0.19, 2.57, 35.18], [-3.84, 5.15, 35.32], [-4.77, 2.56, 33.86], [-6.68, 5.15, 33.86], [-2.06, 1.27, 33.86], [-2.06, 3.85, 33.85], [-3.84, 5.15, 32.41], [-0.23, 2.56, 32.47], [-1.12, 5.14, 31.09], [-3.09, 2.55, 31.03], [-5.71, 3.84, 31.09], [-5.74, 1.24, 31.09], [-0.29, 2.56, 29.75], [-4.34, 5.15, 29.22], [-4.76, 2.56, 28.06], [-6.94, 5.15, 28.04], [-2.19, 1.26, 28.49], [-2.2, 3.86, 28.49], [-0.0, 2.56, 27.06]], "relaxed_positions_A": [[-1.85, 2.59, 7.42], [-3.67, 5.17, 9.34], [-1.84, 2.58, 11.26], [-3.66, 0.0, 13.25], [-1.83, 2.59, 15.08], [-3.66, 0.0, 16.91], [-1.83, 2.59, 18.74], [-3.93, 5.16, 20.78], [-2.36, 2.57, 22.74], [-4.24, 5.16, 24.58], [-5.51, 2.59, 7.42], [-0.01, 5.17, 9.34], [-5.5, 2.58, 11.26], [0.0, 0.0, 13.25], [-5.49, 2.59, 15.08], [0.0, 0.0, 16.91], [-5.49, 2.59, 18.74], [-0.26, 5.16, 20.71], [-6.0, 2.57, 22.73], [-0.64, 5.16, 24.48], [-7.26, 2.57, 40.58], [-4.65, 2.57, 39.74], [-6.85, 5.16, 39.6], [-2.12, 1.26, 39.23], [-2.12, 3.88, 39.23], [-4.26, 5.16, 38.46], [-0.26, 2.57, 37.9], [-1.08, 5.15, 36.59], [-3.06, 2.56, 36.7], [-5.67, 3.85, 36.62], [-5.69, 1.26, 36.61], [-0.14, 2.57, 35.17], [-3.79, 5.16, 35.32], [-4.72, 2.57, 33.86], [-6.63, 5.16, 33.86], [-2.01, 1.27, 33.86], [-2.01, 3.86, 33.85], [-3.83, 5.16, 32.4], [-0.14, 2.57, 32.47], [-1.11, 5.14, 31.13], [-3.08, 2.54, 31.01], [-5.65, 3.81, 31.0], [-5.73, 1.21, 31.01], [-0.33, 2.57, 29.76], [-4.36, 5.16, 29.1], [-4.76, 2.57, 27.99], [-6.94, 5.16, 28.09], [-2.2, 1.27, 28.43], [-2.2, 3.87, 28.43], [-0.04, 2.57, 27.1]], "largest_force_eV_per_A": 0.028}, "run_times": ["structure search with the learned potential PET-MAD and D3 (50 atoms): 197 s on 16 vCPUs (AMD EPYC).", "r²SCAN+rVV10 potentials and edges of a bulk crystal in our DFT code (1 atoms): 9 s on 16 vCPUs (Intel Xeon).", "HSE06 band edges of a bulk crystal in our DFT code (1 atoms): 5 s on 16 vCPUs (AMD EPYC).", "r²SCAN+rVV10 relaxation of a slab in our DFT code, 7 runs (20 to 50 atoms): 32 to 171 s each on 16 vCPUs (Intel Xeon).", "r²SCAN+rVV10 single point of a slab in our DFT code, 7 runs (20 to 50 atoms): 20 to 128 s each on 16 vCPUs (Intel Xeon)."]}